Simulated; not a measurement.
{"property": "ideal tensile strength", "host": "NbAl3", "host_structure": "D0₂₂", "load": "tension along [0 0 1]", "series": ["Ideal strengths of D0₂₂ NbAl3", "The ideal strength of D0₂₂ crystals in tension along [0 0 1]"], "definition": "The crystal is stretched along [0 0 1], which is z, with its atoms and the other five stresses relaxed. The x axis is along [1 0 0]. The ideal strength is the first peak of the true stress against the engineering strain, along a path that keeps the cell's periodicity and the symmetry that the load leaves. It is an upper bound for a crystal with no defects, and real ones usually fail far below it.", "method": "r²SCAN, PBEsol and RPBE each relaxed the crystal and followed its own path, in VASP 6.6.1 (a patched build), in a cell of 4 atoms with 3,087 k-points and Methfessel–Paxton smearing of 0.2 eV. All values are from plane waves to 600 eV and the PAW datasets Nb_sv_GW and Al. Stresses were corrected for the basis's Pulay stress. An optimiser of ours relaxed whatever the load's symmetry leaves free, until what was left should change the stress by about 1% or 0.02 GPa, though a point, even the peak, can be some 6% high where the crystal is about to give way. The highest point was then nudged, within that symmetry, and relaxed again more tightly. A fall of under 2% or 0.12 GPa isn't counted as a peak. The peak is the highest calculated point, so its strain can be off by half a step, and its stress can be about 2% low. The runs had no spin, and at the highest stress a start from parallel moments found no lower state. r²SCAN's path was tested near its highest stress, and further back if it was unstable there. The test took the phonons by finite displacements (Phonopy), at the 8 wavevectors of a supercell of 32 atoms with 128 k-points, and long waves in every direction from the elastic constants under that stress. It misses instabilities at other wavevectors, and any that has healed by that strain. Wavevectors are in the conventional cell's reciprocal vectors. There is no spin–orbit coupling, zero-point motion or temperature.", "known_errors": "On the cases calculated so far, the main method missed its check against published measurements, most of them taken from abstracts or at second hand: the limit in tension should be at least the strength of the best whiskers, nanowires and sheets, and was 2.4 times that at the median of 31 axes. But it was over 10% below in 5, mostly fcc metals along [1 1 0], whose measurements are themselves doubtful. Over all, the order was right in 84% of the pairs whose measurements differ by over 30%. In a sample of cases, a finer k-mesh with less smearing moved most peaks by under 1%, but several metals' by up to 7%. Where a curve pauses, the mesh can also decide whether that pause counts as the first peak, and so change the value severalfold. Single points in a second code, our DFT code, on the same structures gave most peak stresses within 2%, and all over 1 GPa within 6%. A metal's first slope is less certain than its peak. ", "peak_stress_GPa": {"r2SCAN": 32.7, "PBEsol": 31.5, "RPBE": 28.2}, "agreement": "The methods span 4.5 GPa, or 15% of their mean size.", "strain_at_the_peak_percent": {"r2SCAN": 25.0, "PBEsol": 25.0, "RPBE": 25.0}, "how_the_path_ends": {"r2SCAN, PBEsol and RPBE": "The stress passes through a smooth peak."}, "earlier_instability": "In r²SCAN the path becomes unstable at about 16.3% strain and 29.5 GPa, which is 90% of its highest stress, by a soft phonon at q = (0.5, 0.5, 0). Beyond that the crystal would leave this path. It may fail there, or turn into a less symmetric form that carries more, which wasn't followed.", "peak_stress_over_modulus_under_this_load_r2SCAN": 0.117, "unstrained_crystal": {"space_group": "I4/mmm (139)", "conventional_cell_to_which_the_indices_refer": {"r2SCAN": {"a_ang": 3.832, "c_ang": 8.572}, "PBEsol": {"a_ang": 3.825, "c_ang": 8.571}, "RPBE": {"a_ang": 3.874, "c_ang": 8.68}}, "modulus_under_this_load_from_the_elastic_constants_r2SCAN_GPa": 279, "the_same_from_a_parabola_through_the_path's_first_three_points_r2SCAN_GPa": 279, "structure_r2SCAN": {"cell_ang": [[-1.916, 1.916, 4.286], [1.916, -1.916, 4.286], [1.916, 1.916, -4.286]], "atoms_ang": ["Nb 0.000 0.000 0.000", "Al 0.000 0.000 4.286", "Al 0.000 1.916 2.143", "Al 1.916 0.000 2.143"]}}, "path_r2SCAN": {"columns": ["strain_percent", "stress_GPa", "energy_meV_per_atom", "volume_change_percent", "strain_along_x_percent", "strain_along_y_percent", "the_Al–Al_bond_that_stretches_most_ang"], "rows": ["0.0 | 0.01 | 0.0 | 0.0 | 0.0 | 0.0 | 2.875", "1.0 | 2.75 | 1.4 | 0.7 | -0.1 | -0.1 | 2.889", "2.5 | 6.65 | 8.3 | 1.9 | -0.3 | -0.3 | 2.911", "5.0 | 12.6 | 31.8 | 3.9 | -0.5 | -0.5 | 2.949", "7.5 | 17.8 | 68.8 | 5.9 | -0.7 | -0.7 | 2.987", "10.0 | 22.1 | 117.1 | 8.1 | -0.9 | -0.9 | 3.027", "12.5 | 25.7 | 175.0 | 10.3 | -1.0 | -1.0 | 3.068", "15.0 | 28.5 | 240.3 | 12.5 | -1.1 | -1.1 | 3.109", "17.5 | 30.5 | 311.1 | 14.6 | -1.2 | -1.2 | 3.15", "20.0 | 31.8 | 385.8 | 16.8 | -1.3 | -1.3 | 3.192", "22.5 | 32.5 | 462.7 | 18.9 | -1.5 | -1.5 | 3.234", "25.0 | 32.7 | 540.5 | 21.2 | -1.6 | -1.6 | 3.276", "27.5 | 32.4 | 618.1 | 23.3 | -1.7 | -1.7 | 3.319", "30.0 | 31.8 | 694.4 | 25.5 | -1.8 | -1.8 | 3.362"]}, "tests_of_stability_r2SCAN": {"columns": ["strain_percent", "lowest_phonon", "stiffness_of_the_softest_long_wave_GPa"], "rows": ["12.5 | 2.57 THz at q = (0.5, 0.5, 0) | 46.2", "15.0 | 1.47 THz at q = (0.5, 0.5, 0) | 38.2", "17.5 | 1.45i THz at q = (0.5, 0.5, 0) | 28.9", "20.0 | 2.58i THz at q = (0.5, 0.5, 0) | -47.4"]}, "path_PBEsol_strain_percent_and_stress_GPa": "0.0 0.0; 1.0 2.65; 2.5 6.43; 5.0 12.2; 7.5 17.2; 10.0 21.4; 12.5 24.8; 15.0 27.4; 17.5 29.3; 20.0 30.6; 22.5 31.3; 25.0 31.5; 27.5 31.3; 30.0 30.8", "path_RPBE_strain_percent_and_stress_GPa": "0.0 0.0; 1.0 2.44; 2.5 5.91; 5.0 11.2; 7.5 15.7; 10.0 19.5; 12.5 22.6; 15.0 24.9; 17.5 26.6; 20.0 27.6; 22.5 28.1; 25.0 28.2; 27.5 27.9; 30.0 27.3", "at_the_highest_stress_r2SCAN": {"space_group": "I4/mmm (139)", "stresses_xx_yy_zz_yz_xz_xy_GPa_tension_positive": [0.04, 0.04, 32.7, 0.0, 0.0, 0.0], "bonds_in_the_cell_with_their_lengths_unstrained_and_here_ang": ["8 Nb–Al: 2.87 to 3.28", "8 Al–Al: 2.87 to 3.28", "4 Nb–Al: 2.71 to 2.67", "4 Al–Al: 2.71 to 2.67"], "structure": {"cell_ang": [[-1.886, 1.886, 5.358], [1.886, -1.886, 5.358], [1.886, 1.886, -5.358]], "atoms_ang": ["Nb 0.000 0.000 0.000", "Al 0.000 0.000 5.358", "Al 0.000 1.886 2.679", "Al 1.886 0.000 2.679"]}}, "run_times": ["r²SCAN relaxation of the crystal, in VASP (4 atoms): 722 s on 16 vCPUs (Intel Xeon).", "r²SCAN relaxations along the path, in VASP, 2 runs (4 atoms): 968 to 1,336 s each on 16 vCPUs (AMD EPYC).", "r²SCAN single point at the peak, and a trial of moments, in VASP (4 atoms): 467 s on 16 vCPUs (AMD EPYC).", "r²SCAN phonons and stiffness of the unstrained crystal, in VASP (32 atoms): 5,126 s on 32 vCPUs (AMD EPYC).", "r²SCAN phonons and stiffness of the strained crystal, in VASP, 4 runs (32 atoms): 3,742 to 6,340 s each on 32 vCPUs (AMD EPYC, Intel Xeon).", "PBEsol relaxation of the crystal, in VASP (4 atoms): 96 s on 16 vCPUs (AMD EPYC).", "PBEsol relaxations along the path, in VASP (4 atoms): 483 s on 16 vCPUs (AMD EPYC).", "RPBE relaxation of the crystal, in VASP (4 atoms): 73 s on 16 vCPUs (AMD EPYC).", "RPBE relaxations along the path, in VASP (4 atoms): 569 s on 16 vCPUs (AMD EPYC)."]}